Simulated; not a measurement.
{"formula": "Sr2GaCmO5", "space_group": "Fmmm", "property": "magnetic ground state among collinear orders", "method": {"name": "r²SCAN", "program": "dft", "known_error": "On compounds of Ce, Yb and the actinides in our tests, it told rightly whether a magnet has a net moment or is an antiferromagnet in 29 of 41, and gave moments to 30 of 43 that have no magnetic order."}, "notes": ["The moments are spins alone, and a site's is that within a sphere whose radius is about 0.4 of its atom's shortest bond.", "The values with spin–orbit coupling rest on a further run, with no atom moved and the spins started along c. All the others leave it out.", "Nearly all the compounds of Cm from which the hull is built are copies of like elements' compounds, so a missing competing phase is likelier than usual.", "The gap in r²SCAN is typically 20 to 30% too narrow, by our tests.", "With spin–orbit coupling a gap in r²SCAN is usually too narrow, so it needn't be nearer the real one than the gap without."], "caution": "Some of these results are doubtful; see the notes after them.", "values": {"magnetic_order": "antiferromagnetic", "kind_of_order_is_decided_in_this_method": true, "net_moment_μB_per_formula_unit": 0.0, "site_moments_μB": {"Cm": [6.35, -6.35]}, "with_spin_orbit": {"sizes_of_spin_moments_μB": {"Cm": 6.17}}, "without_it_on_the_same_k_points": {"sizes_of_spin_moments_μB": {"Cm": 6.35}}, "list_of_orders": [{"order": "spins opposed in none of the Cm–Cm pairs at 3.39 Å, all at 4.95 Å and none at 5.79 Å", "energy_meV_per_magnetic_atom": -1.8}, {"order": "the ground state's order (spins opposed in all of the Cm–Cm pairs at 3.39 Å, all at 4.95 Å and all at 5.79 Å)", "energy_meV_per_magnetic_atom": -1.7}, {"order": "spins opposed in none of the Cm–Cm pairs at 3.39 Å, all at 4.95 Å and all at 5.79 Å", "energy_meV_per_magnetic_atom": -1.7}, {"order": "spins opposed in all of the Cm–Cm pairs at 3.39 Å, all at 4.95 Å and none at 5.79 Å", "energy_meV_per_magnetic_atom": -1.6}, {"order": "parallel spins", "energy_meV_per_magnetic_atom": 0}]}, "structure": {"cell": {"a": 9.523, "b": 9.516, "c": 11.261}, "sites": [["Sr", "8f", 0.25, 0.25, 0.25], ["Sr", "8h", 0, 0.173, 0], ["Ga", "8i", 0, 0, 0.2477], ["Cm", "8g", 0.3218, 0, 0], ["O", "8e", 0.25, 0.25, 0], ["O", "16m", 0, 0.1416, 0.3571], ["O", "16n", 0.1506, 0, 0.1445]], "relaxed_in": "r²SCAN", "starting_structure": "a guess, made by putting other elements into another crystal's structure, with its cell estimated from like compounds, by learned potentials and a fit to DFT's volumes"}, "ground_state": {"method": "r²SCAN", "program": "dft", "energy_above_hull_meV_per_atom": 11}, "notes_on_the_results": {"notes": ["By their coarse meshes of k-points, the list's energies can be several meV off.", "Spins are opposed in all of the Cm–Cm pairs at 3.39 Å. The spins form alternating (111) layers, 2.1 to 3.7 Å apart. The pairs that O bridges at over 140° are Cm–O–Cm at 4.95 Å (180°), all opposed.", "This is the lowest state found from ten collinear starts. The list's distances and energies, per Cm, are from rougher runs with fewer k-points, on the structure relaxed from parallel spins. With the full k-points, and relaxed only where that promised a gain, this state lies 1.7 meV per Cm below parallel spins. Relaxing this order promised next to no gain, so its structure is the one to which the parallel start relaxed. The list leaves out further states, from −1.0 up."]}}